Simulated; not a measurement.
{"property": "segregation of a dopant, solute or vacancy to a planar fault", "host": "Al", "host_structure": "fcc", "fault": "top of the slip by 1/6[1 1 -2] on (1 1 1)", "guest": "Hf on a site of Al", "series": ["Guests on sites of Al at the top of the slip by 1/6[1 1 -2] on (1 1 1) in fcc Al"], "definition": "A segregation energy is that of the cell with the guest at a site, less that with it at the reference, 10.4 Å from the fault's middle. A negative one means that the fault binds the guest. The crystal has slipped by 0.62 of the vector, where its energy is highest, so a negative one lowers the barrier to slip.", "method": "r²SCAN, with plane waves and PAW, in a fixed periodic cell of 120 sites, in which the faults lie 23 Å apart and the guest 9.8 Å from its images. The learned potential PET-MAD, which knows no charge, relaxed 15 starts, with the guest or its neighbours pushed off each site. r²SCAN relaxed every atom, from each ideal site, keeping each start's symmetry, with each atomic plane's centre held sideways. The plane waves faded out smoothly about a cutoff of 330 eV, with Gaussian smearing of 0.2 eV, and energies are taken to zero width. It was relaxed on 4×4×2 k-points, and its energy is on 10×10×3. The DFT code's search for lower electronic states ran on each final structure, on the coarser mesh, and included magnetic ones. PBEsol and RPBE repeated the main sites as single points on r²SCAN's structures, at 300 and 300 eV. The structures were scaled by 1.005 for PBEsol and 1.018 for RPBE, which brings the pure host to that functional's own volume. There is no spin–orbit coupling, and no vibration or temperature. Neighbours are listed out to 3.45 Å, or to 1.22 times the nearest one's distance if that is more.", "known_errors": "These segregation energies haven't been checked against measurements. Wider or longer cells, or denser k-meshes, moved the energies of ten substitutional solutes in nonmagnetic elemental metals by 0.005 eV (5%) on average, and at most by 0.02. Larger cells weren't tried in compounds. A search with three times the starts and no symmetry changed one of 13 cases drawn at random, none of them an interstitial, by over 0.01 eV. That was Ni in TiN, by 0.06, which can leave its site in several directions. A metal's expansion is an estimate, corrected by the finer mesh's stress and a guessed stiffness, and can differ by 0.05 Å from its relaxed structure's.", "segregation_energy_on_the_site_nearest_the_fault's_middle_eV": {"r2SCAN": -0.191, "PBEsol": -0.111, "RPBE": -0.111}, "agreement": "The methods agree on the sign. They span 0.08, or 58% of their mean size.", "sites": [{"height_ang": -1.19, "segregation_energy_eV": {"r2SCAN": -0.191, "PBEsol": -0.111, "RPBE": -0.111}, "r2SCAN": {"without_the_guest": {"neighbours_ang": "2 Al at 2.783, 6 Al at 2.825, 3 Al at 2.832, 1 Al at 3.283"}, "neighbours_ang": "2 Al at 2.802, 2 Al at 2.852, 2 Al at 2.874, 2 Al at 2.886, 2 Al at 2.921, 1 Al at 2.929, 1 Al at 3.100, 1 Al at 3.384", "move_off_the_site_ang": 0.13, "segregation_on_the_coarser_mesh_eV": -0.158}}, {"height_ang": -3.51, "segregation_energy_eV": {"r2SCAN": -0.063, "PBEsol": -0.019, "RPBE": -0.013}, "r2SCAN": {"without_the_guest": {"neighbours_ang": "9 Al at 2.824, 3 Al at 2.832"}, "neighbours_ang": "1 Al at 2.840, 2 Al at 2.849, 6 Al at 2.858, 3 Al at 2.881", "move_off_the_site_ang": 0.06, "segregation_on_the_coarser_mesh_eV": -0.055}}, {"height_ang": -5.82, "segregation_energy_eV": {"r2SCAN": 0.048}, "r2SCAN": {"without_the_guest": {"neighbours_ang": "12 Al at 2.825"}, "neighbours_ang": "7 Al at 2.851, 3 Al at 2.857, 2 Al at 2.861", "move_off_the_site_ang": 0.01, "segregation_on_the_coarser_mesh_eV": 0.032}}, {"height_ang": -8.12, "segregation_energy_eV": {"r2SCAN": -0.004}, "r2SCAN": {"without_the_guest": {"neighbours_ang": "12 Al at 2.826"}, "neighbours_ang": "12 Al at 2.855", "move_off_the_site_ang": 0.0, "segregation_on_the_coarser_mesh_eV": -0.006}}, {"height_ang": -10.43, "role": "the reference", "stands_at_eV": 0.0, "r2SCAN": {"without_the_guest": {"neighbours_ang": "12 Al at 2.826"}, "neighbours_ang": "8 Al at 2.854, 4 Al at 2.858", "move_off_the_site_ang": 0.01}}], "change_in_the_fault's_energy_for_each_percent_of_those_sites_mJ_per_m2": {"about": "It's an estimate for dilute guests spread at random, with no segregation. One part sums the energies on the 6 atomic planes of Al nearest the fault, and is uncertain by about 0.7, from the reference alone. The other is from the fault's own stress, as each per cent changes the lattice by +0.152%, taken as alike along all axes.", "r2SCAN": -9.6, "its_parts": {"from_the_sites": -9.5, "from_the_lattice": -0.1}}, "relaxation_volume_at_the_reference_from_the_cell's_pressure_r2SCAN_ang3": 7.3, "clean_fault_r2SCAN": {"energy_mJ_per_m2": 218, "expansion_along_the_normal_ang": 0.09, "volume_for_each_site_ang3": 16.02}, "perfect_crystal_r2SCAN": {"space_group": "Fm-3m (225)", "unstrained_cell_to_which_the_indices_refer": {"a_ang": 3.995, "b_ang": 3.995, "c_ang": 3.995, "alpha": 90.0, "beta": 90.0, "gamma": 90.0}, "bulk_modulus_at_fixed_shape_and_sites_GPa": 92}, "structures_r2SCAN": {"about": "The atoms are those nearest the guest, in Å from it, with z along the fault's normal.", "cell_ang": [[8.475, -4.893, 0.0], [0.0, 9.786, 0.0], [-0.537, 1.321, 23.177]], "at_a_height_of_-1.19_ang": ["Hf 0.000 0.000 0.000", "Al -0.568 1.407 2.355", "Al 0.934 -1.197 2.356", "Al 1.431 -2.465 -0.109", "Al -1.418 2.472 -0.109", "Al -1.420 -2.494 -0.155", "Al -2.870 0.017 -0.156", "Al 1.441 2.496 -0.155", "Al 2.882 0.000 -0.155", "Al 0.005 1.630 -2.424", "Al 1.413 -0.810 -2.425", "Al -1.407 -0.812 -2.437", "Al -1.881 -1.088 2.211", "Al 2.227 1.286 2.199", "Al 0.013 -3.289 -2.467", "Al -2.841 1.657 -2.467", "Al 2.855 1.650 -2.474", "Al -0.532 -3.596 2.280", "Al -3.381 1.338 2.279", "Al 3.723 -1.122 2.278", "Al 0.890 3.787 2.278", "Al -0.530 -0.306 4.612", "Al 2.309 -3.596 2.277", "Al -1.959 3.800 2.275", "Al 0.011 -4.885 -0.136", "Al -4.225 2.453 -0.137", "Al -1.405 4.062 -2.463", "Al 2.815 -3.247 -2.462", "Al -2.800 -3.258 -2.480", "Al 4.238 -0.797 -2.475"], "at_the_reference": ["Hf 0.000 0.000 0.000", "Al -1.425 -2.471 0.006", "Al 1.430 -2.469 0.005", "Al -2.853 0.002 0.005", "Al -1.423 2.473 0.005", "Al -1.424 -0.822 -2.334", "Al 1.428 -0.821 -2.333", "Al 0.002 1.648 -2.332", "Al 1.431 2.472 0.004", "Al 2.857 0.002 0.006", "Al 0.003 -1.644 2.336", "Al -1.421 0.824 2.337", "Al 1.426 0.823 2.337", "Al 0.002 -3.283 -2.320", "Al -2.842 1.644 -2.320", "Al -2.842 -1.642 2.327", "Al 2.848 1.645 -2.320", "Al 2.847 -1.641 2.328", "Al 0.003 3.287 2.327", "Al -4.235 -2.445 0.006", "Al -2.809 -3.261 -2.321", "Al 0.003 -4.891 0.006", "Al -4.235 2.448 0.006", "Al -1.416 4.067 -2.323", "Al 2.814 -3.260 -2.322", "Al 1.422 -4.063 2.331", "Al -4.229 0.805 2.330", "Al 4.234 -0.803 -2.322", "Al -2.808 3.263 2.330", "Al 2.813 3.264 2.329"]}, "run_times": ["r²SCAN relaxation of the perfect crystal, in the DFT code (1 atoms): 9 s on 8 vCPUs (AMD EPYC).", "r²SCAN single points of the perfect crystal, in the DFT code (10 atoms): 59 s on 8 vCPUs (AMD EPYC).", "r²SCAN relaxations and single points along a slip, in the DFT code, 2 runs (10 atoms): 62 to 598 s each on 16 vCPUs (AMD EPYC).", "a search of a guest's sites and forms on the learned potential PET-MAD (120 atoms): 99 s on 16 vCPUs (AMD EPYC).", "r²SCAN runs of the wide cell without a guest, in the DFT code, 2 runs (120 atoms): 200 to 212 s each on 16 vCPUs (AMD EPYC, Intel Xeon 6975P-C).", "r²SCAN relaxation and single point of a guest at one site, in the DFT code, 5 runs (120 atoms): 612 to 1,279 s each on 16 vCPUs (AMD EPYC, Intel Xeon).", "PBEsol search for the perfect crystal's volume, in the DFT code (1 atoms): 4 s on 8 vCPUs (AMD EPYC).", "PBEsol single points on r²SCAN's structures, in the DFT code, 3 runs (120 atoms): 318 to 514 s each on 16 vCPUs (AMD EPYC, AMD EPYC 9755, Intel Xeon 6975P-C).", "RPBE search for the perfect crystal's volume, in the DFT code (1 atoms): 5 s on 8 vCPUs (AMD EPYC).", "RPBE single points on r²SCAN's structures, in the DFT code, 3 runs (120 atoms): 352 to 459 s each on 16 vCPUs (AMD EPYC 9755, Intel Xeon, Intel Xeon 6975P-C)."]}